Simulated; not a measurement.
{"material": "amorphous Ta₄₁Si₃₆Y₁₃Ti₁₀ oxynitride with 31% N", "family": "silicate, aluminate and oxynitride glasses", "design": {"Al": 0, "Mg": 0, "Sr": 0, "La": 0, "Y": 13, "Sc": 0, "Ta": 41, "Ti": 10, "nitrogen": 31}, "nominal_atomic_percent": {"Ta": 14.37, "Si": 12.62, "Y": 4.56, "Ti": 3.5, "O": 44.81, "N": 20.13}, "method": "One small cell of this glass, which a learned potential quenched from the melt. r²SCAN in the DFT code relaxed the atoms without spin, in a cell whose volume the potential had set, and HSE06 was run on the result. A gap lies between a cell's highest filled and lowest empty levels at Γ, so tail and defect states count. The formation energy is from the elements' crystals and O₂ and N₂ molecules, with no correction. The quench is many orders of magnitude faster than any real melt's, and the glass has no hydrogen or pores, so a deposited film may be denser or lighter. This composition may crystallise, unmix or lose nitrogen when it is really melted.", "check_against_measurements": "None of these values has been checked against measurements.", "atoms_in_the_cell": {"N": 16, "O": 36, "Si": 10, "Ta": 12, "Ti": 2, "Y": 4}, "shows_crystalline_order": false, "formation_energy_ev_per_atom": -2.417, "r2scan_gap_ev": 2.412, "hse06_gap_ev": 3.399, "relaxation": {"converged": true, "steps": 13, "energy_change_ev": -0.361, "largest_force_left_ev_per_angstrom": 0.017}, "structure_from_the_learned_potential": {"cubic_cell_side_angstrom": 10.344, "positions_angstrom": {"N": [[0.761, 8.201, 7.969], [1.419, 4.82, 2.733], [9.661, 5.545, 7.728], [5.984, 1.342, 6.855], [6.999, 5.891, 5.573], [0.852, 9.377, 5.402], [4.134, 4.138, 1.393], [4.479, 3.388, 8.327], [6.436, 9.427, 8.989], [9.054, 9.798, 0.007], [2.434, 4.547, 5.077], [5.018, 3.743, 5.837], [8.005, 7.913, 3.734], [6.94, 5.081, 1.69], [7.222, 3.912, 7.627], [9.087, 7.669, 6.011]], "O": [[9.328, 2.781, 6.385], [2.832, 0.153, 1.583], [5.347, 6.086, 9.986], [4.666, 0.936, 9.847], [1.791, 5.374, 9.936], [8.426, 2.181, 1.97], [0.832, 1.056, 7.336], [3.031, 0.433, 5.759], [5.557, 7.733, 2.431], [0.547, 1.215, 1.518], [3.508, 6.168, 7.48], [7.47, 7.797, 0.803], [3.661, 9.257, 8.188], [5.488, 2.078, 2.792], [2.005, 8.59, 3.094], [9.857, 4.703, 4.811], [8.683, 0.586, 7.656], [9.894, 2.782, 8.944], [6.381, 3.041, 0.176], [3.332, 6.793, 1.574], [9.715, 5.177, 0.255], [1.258, 7.78, 0.346], [2.512, 2.395, 0.121], [8.584, 7.732, 8.776], [9.92, 9.898, 3.179], [7.096, 3.711, 4.126], [10.2, 7.111, 2.46], [2.945, 2.235, 3.62], [4.327, 9.799, 3.587], [1.72, 3.888, 7.705], [7.318, 9.947, 2.175], [6.654, 8.777, 5.995], [4.288, 8.78, 0.241], [1.019, 6.756, 4.798], [4.851, 5.205, 3.675], [1.5, 0.049, 9.664]], "Si": [[1.872, 1.005, 0.585], [5.807, 3.056, 7.24], [0.997, 5.203, 4.421], [7.536, 7.503, 5.305], [7.793, 8.734, 9.852], [4.731, 9.749, 9.353], [9.694, 7.292, 7.537], [5.988, 4.737, 4.803], [9.78, 1.83, 7.612], [7.11, 8.325, 2.367]], "Ta": [[3.628, 8.749, 2.203], [8.582, 4.59, 6.354], [10.136, 8.125, 4.242], [5.158, 5.851, 1.506], [3.306, 4.477, 6.865], [6.847, 3.192, 2.195], [7.011, 10.189, 7.237], [9.054, 0.408, 1.736], [3.178, 4.026, 3.198], [0.767, 6.019, 1.265], [1.833, 9.865, 6.92], [4.431, 2.809, 10.155]], "Ti": [[0.38, 8.967, 9.657], [0.462, 4.441, 8.934]], "Y": [[4.779, 1.256, 4.712], [1.727, 0.321, 3.721], [3.193, 7.096, 9.411], [7.497, 5.009, 9.74]]}}, "structure_relaxed_by_dft": {"cubic_cell_side_angstrom": 10.344, "positions_angstrom": {"N": [[0.791, 8.255, 7.947], [1.403, 4.824, 2.724], [9.662, 5.583, 7.812], [5.978, 1.35, 6.842], [6.974, 5.895, 5.568], [0.84, 9.373, 5.419], [4.104, 4.137, 1.399], [4.477, 3.4, 8.365], [6.452, 9.454, 9.005], [9.078, 9.808, 0.064], [2.389, 4.495, 5.091], [5.001, 3.732, 5.857], [8.028, 7.857, 3.716], [6.893, 5.063, 1.668], [7.217, 3.947, 7.635], [9.114, 7.556, 5.989]], "O": [[9.356, 2.86, 6.4], [2.937, 0.19, 1.577], [5.341, 6.081, 9.979], [4.63, 0.927, 9.765], [1.784, 5.373, 9.942], [8.466, 2.188, 2.013], [0.798, 1.083, 7.37], [3.001, 0.542, 5.761], [5.568, 7.725, 2.433], [0.592, 1.119, 1.533], [3.427, 6.118, 7.426], [7.483, 7.773, 0.773], [3.694, 9.227, 8.14], [5.563, 1.985, 2.747], [1.987, 8.632, 3.013], [9.814, 4.762, 4.828], [8.673, 0.623, 7.653], [9.846, 2.781, 8.997], [6.356, 2.984, 0.213], [3.319, 6.828, 1.576], [9.707, 5.157, 0.289], [1.217, 7.769, 0.301], [2.51, 2.387, 0.121], [8.648, 7.849, 8.756], [9.869, 9.913, 3.269], [7.021, 3.724, 4.125], [10.177, 7.126, 2.426], [3.003, 2.232, 3.543], [4.331, 9.748, 3.615], [1.682, 3.831, 7.764], [7.359, 9.9, 2.168], [6.738, 8.82, 5.97], [4.29, 8.77, 0.213], [1.056, 6.762, 4.713], [4.803, 5.22, 3.691], [1.564, 0.017, 9.668]], "Si": [[1.918, 0.98, 0.593], [5.807, 3.074, 7.259], [0.974, 5.172, 4.414], [7.54, 7.489, 5.295], [7.815, 8.774, 9.866], [4.726, 9.732, 9.319], [9.741, 7.328, 7.547], [5.933, 4.756, 4.824], [9.757, 1.892, 7.621], [7.129, 8.273, 2.35]], "Ta": [[3.641, 8.768, 2.181], [8.592, 4.686, 6.4], [10.138, 8.084, 4.229], [5.147, 5.843, 1.492], [3.24, 4.422, 6.853], [6.874, 3.168, 2.245], [7.014, 10.214, 7.257], [9.072, 0.404, 1.788], [3.167, 4.028, 3.176], [0.754, 6.025, 1.262], [1.821, 9.914, 6.886], [4.437, 2.786, 10.16]], "Ti": [[0.378, 8.995, 9.644], [0.465, 4.42, 8.975]], "Y": [[4.818, 1.236, 4.674], [1.749, 0.33, 3.729], [3.198, 7.088, 9.383], [7.459, 4.961, 9.779]]}}, "run_times": ["a learned potential's quench at 7 K/ps in LAMMPS, 4 melts to a run, 4 runs (399 to 400 atoms): 3,602 to 4,398 s each on 4 vCPUs (AMD EPYC).", "a learned potential's quench of 6 small cells in LAMMPS (80 atoms): 183 s on 4 vCPUs (AMD EPYC).", "r²SCAN relaxation, 6 runs (77 to 80 atoms): 41 to 115 s each on 16 vCPUs (AMD EPYC, Intel Xeon).", "r²SCAN single point, 6 runs (77 to 80 atoms): 7 to 14 s each on 16 vCPUs (AMD EPYC, Intel Xeon).", "HSE06 single point, 6 runs (77 to 80 atoms): 20 to 33 s each on 16 vCPUs (AMD EPYC, Intel Xeon)."]}